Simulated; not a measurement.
{"title": "Electromigration barriers: the divacancy in OsSi", "crystal": {"formula": "OsSi", "structure": "CsCl type", "space group": "Pm-3m (221)"}, "method": "Plane-wave PAW DFT in our DFT code, in a periodic cell of 108 sites, at the perfect crystal's lattice at 0 K, with no spin–orbit coupling or zero-point energy. The learned potential PET-MAD proposed the starting structures, and gives none of the values. Structures and vibrations are r²SCAN's, without spin, with 0.25 eV of Gaussian smearing and k-points about 0.25 Å⁻¹ apart. Energies are single points on an interpolated mesh that is three times as fine, extrapolated from 0.15 eV of smearing to none, each with a search for lower electronic and magnetic states at 0.36 Å⁻¹. PBEsol and RPBE take those structures, scaled to their own volumes of the crystal. The smooth cutoff's middle is 540 eV in r²SCAN and 360 eV in the others. Each energy is corrected to zero pressure, by r²SCAN's stress and bulk modulus. The vibrations of form 2 were run separately, in 9 minutes on an H100, and aren't among its listed runs.", "lab_check": "This method missed its lab check. The main method differed from the measured values of 12 energies of vacancies' formation and migration by 12% on average; 5 elements' activation energies of self-diffusion by 3% on average; 5 elements' diffusion coefficients at high temperatures by a factor of 6.9 on average (all too low); 7 tracers' activation energies in compounds by 27% on average (5 too high); and 4 tracers' diffusion coefficients in compounds by a factor of 110 on average (all too low). Those are in Al, Co, Cu, Mo, MoSi2, Ni2Si, Ni3Al, NiAl, TiAl and W, and we found no firm value for Ru, Rh or Ir. Only the compounds' tracers were outside our limits. Compounds were taken as exactly stoichiometric, though a slight excess of one element can move their energies by more than these misses.", "our_tests": "In r²SCAN, in five or six crystals of high symmetry, cells of over twice the size moved 24 single defects' formation energies by 2% on average (0.13 eV at most), and 10 vacancies' barriers by 2% (0.08 eV). One of those cells' 9 searches for an interstitial missed its lowest form, by 0.2 eV. Denser k-points moved such energies by under 1% on average, and prefactors by up to threefold. A second search, on another potential, repeated 20 of 20 defects' barriers, and VASP's single points differed on 13 by under 1% on average (0.04 eV at most). A search can still miss a lower form or route. ", "about": "As this defect travels it carries 1 Os atom the other way and 1 Si atom the other way. A migration barrier is the highest saddle of the lowest route found on which the defect advances without end, over the lowest form that has the same atoms, which needn't lie on that route. How much it carries depends on its number too, so the activation energy adds its formation energy, with atoms taken from or given to the bulk. That is an effective energy at 300 °C, with the chemical potentials that the bulk's single defects set at the exact composition. Rates are from classical harmonic transition-state theory, with the forms in equilibrium with each other, and are poor for barriers under about 0.15 eV. All methods use r²SCAN's vibrations of all the free atoms, in which any mode under 1.0 THz counts as that, but for a saddle's unstable one. Diffusion is that of a walk on the listed hops. A hop with no prefactor of its own takes that of r²SCAN's limiting one, and a form with no vibrations of its own takes the entropy of r²SCAN's lowest. The walk's count of parallel paths can be threefold off. The temperatures stand for a working chip, an accelerated test and the hottest step in making its wiring, at zero pressure. The current's force isn't calculated here. Lengths are in Å, volumes in Å³, charges in e and moments in μB. Bader charges are rough, and are left out where the program found their basins unstable.", "search": {"about": "The potential tried hops of near atoms of either element into an empty site, and of two in a chain where one alone fell back. The defect had to stay within about 5 Å across, with at most three further misplaced atoms or empty sites. It sought no saddle over 7 eV. r²SCAN screened the likely hops by single points, and refined the lowest routes by climbing-image elastic bands.", "on the potential": {"forms": 98, "elastic bands": 236}}, "binding energy of form 1 against its parts far apart (Si vacancy and Os vacancy), in eV, positive if bound": {"PBEsol": -0.14, "RPBE": -0.1}, "supercell": [[8.8077, 8.8077, 0.0], [8.8077, 0.0, 8.8077], [8.8077, 0.0, -8.8077]], "forms, with energies over each method's lowest": [{"form": 1, "energy, eV": {"PBEsol": 0.0, "RPBE": 0.0}}, {"form": 2, "energy, eV": {"PBEsol": 0.07, "RPBE": 0.1}}, {"form": 3, "energy, eV": {"PBEsol": 1.22, "RPBE": 1.14}}, {"form": 4, "energy, eV": {"PBEsol": 1.45, "RPBE": 1.4}}], "hops, with energies likewise": [{"hop": 1, "from form": 1, "to form": 1, "moves": ["Si goes 2.36 Å along about ⟨010⟩, from Si's site to Si's site"], "saddle, eV": {"PBEsol": 0.83, "RPBE": 0.78}}, {"hop": 2, "from form": 4, "to form": 3, "moves": ["Si goes 0.86 Å along about ⟨011⟩"], "saddle, eV": {"PBEsol": 1.5, "RPBE": 1.45}}, {"hop": 3, "from form": 1, "to form": 3, "moves": ["Os goes 2.0 Å along about ⟨-211⟩, from Os's site to off the sites"], "saddle, eV": {"PBEsol": 2.52, "RPBE": 2.38}}], "directions": {"in any direction": {"limiting hop": {"PBEsol": 3, "RPBE": 3}, "migration barrier, eV": {"PBEsol": 2.52, "RPBE": 2.38, "spread": "0.33 eV, or 13% of their mean size"}, "activation energy, with its formation, eV": {"PBEsol": 5.04, "RPBE": 4.41, "spread": "0.63 eV, or 13% of their mean size"}, "rates": {"prefactor with thermal expansion, as used, THz": 5.2, "log10 of the passages over one such saddle each way, per second, over the number of defects in the lowest form": {"100 °C": {"PBEsol": -21.3, "RPBE": -19.4, "spread": 4.4}, "300 °C": {"PBEsol": -9.4, "RPBE": -8.2, "spread": 2.9}, "400 °C": {"PBEsol": -6.1, "RPBE": -5.1, "spread": 2.4}}}, "log10 of the defect's own diffusion coefficient at 300 °C, in cm²/s": {"PBEsol": -25.2, "RPBE": -24.0}}}, "for reference, copper's vacancy, calculated alike": {"migration barrier, eV": {"PBEsol": 0.82, "RPBE": 0.69}, "activation energy, with its formation, eV": {"PBEsol": 2.07, "RPBE": 1.68}}, "doubts": ["Some of these results are doubtful; see the notes after them."], "notes_on_the_results": {"doubts": ["Among the single defects, which set the chemical potentials: The search found other magnetic states, lower by up to 0.09 eV in r²SCAN. Their energies are used, but their structures weren't relaxed again. r²SCAN tends to overstate metals' magnetism."]}, "run_times": ["r²SCAN relaxation of the crystal, and its stresses in each functional, in our DFT code (2 atoms): 31 s on 16 vCPUs (AMD EPYC).", "r²SCAN relaxation in our DFT code, 4 runs (106 to 108 atoms): 14 to 117 s each on 16 vCPUs (AMD EPYC).", "r²SCAN single point, with a search for lower electronic states, in our DFT code (108 atoms): 430 s on 16 vCPUs (AMD EPYC).", "PBEsol single point, with a search for lower electronic states, in our DFT code (108 atoms): 154 s on 16 vCPUs (AMD EPYC).", "RPBE single point, with a search for lower electronic states, in our DFT code (108 atoms): 159 s on 16 vCPUs (AMD EPYC).", "r²SCAN vibrations in our DFT code, 4 runs (106 to 108 atoms): 14 to 417 s each on one H200.", "search for forms and paths on a learned potential (106 atoms): 1,708 s on 16 vCPUs (Intel Xeon).", "r²SCAN single points on proposed structures in our DFT code, 3 runs (106 atoms): 161 to 287 s each on 16 vCPUs (AMD EPYC).", "r²SCAN climbing-image elastic band in our DFT code, 4 runs (106 atoms): 29 to 34 s each on one H200.", "r²SCAN relaxation in our DFT code, 2 runs (106 atoms): 9 s each on one H200.", "r²SCAN single point, with a search for lower electronic states, in our DFT code, 7 runs (106 atoms): 20 to 33 s each on one H200.", "PBEsol single point, with a search for lower electronic states, in our DFT code, 7 runs (106 atoms): 12 to 21 s each on one H200.", "RPBE single point, with a search for lower electronic states, in our DFT code, 7 runs (106 atoms): 13 to 25 s each on one H200."]}